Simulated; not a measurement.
{"series": "Wet etching by HO₂⁻, keeping its O–O bond, with 3 further water molecules: Si–OSiH₃, with OH or F on the centre", "what_changes": "the number of F groups on the centre", "about": "These values are gathered from the members' own records, and the series may have further members that aren't given here. A pair of members is compared in the methods that have both. The methods disagree on it if two put it in opposite orders, each by more than any stated margin, and it's otherwise too close to tell if one is within that margin. Signs are counted likewise. A percentage is null where the mean size is within the margin. Agreement between methods doesn't show that they're right.", "quantities": [{"quantity": "the free-energy barrier at 25 °C, in kJ/mol, as the largest rise from the separate reactants, their complex or an intermediate", "methods_and_checks": ["Each cluster is a free molecule, whose name gives the bond that breaks after a dash, or as atoms 1 and 2 of its SMILES, and one step's rate isn't a film's etch rate. The functionals' values are def2-TZVPD single points by PySCF 2.15.1, in SMD water unless another continuum is named, on B3LYP-D4's structures, which a learned potential proposed, and with B3LYP-D4's vibrations. Any CCSD(T) is Psi4 1.11's DLPNO, with MP2's correction to the basis limit and ωB97M-V's solvation. The separate reactants are the cluster alone, and the etchant with its waters, each at 1 mol/L but for water, which is pure. Every method's barrier is along the path whose top is the lowest found by ωB97M-V, though it may start from a minimum beside that path, and every method's highest free energy is on that same path, which needn't be the lowest by the other methods. These calculations missed their check against measurements. ωB97M-V's barriers are 13 kJ/mol (17%) off on average for molecules in water, and order 49 of 53 clearly different pairs rightly, but its differences are about as far off as the measured ones are large. Against films' etch rates it's 27 kJ/mol (30%) off for Si, Ge and their compounds, and 44 (54%) too low for metals' oxides. It orders only 24 of 35 clear pairs of films rightly, and wrongly makes nitride faster than silica in dilute HF, and Ge slower than Si in H₂O₂."], "members": [{"member": "Si(OH)₃–OSiH₃", "note": "Associative.", "ωB97M-V": 66.1, "PBE0-D3(BJ)": 69.5, "r²SCAN-D4": 64.0, "LC-ωPBE-D3(BJ)": 71.7, "CCSD(T)": 68.2, "ωB97M-V in C-PCM": 60.1}, {"member": "Si(OH)₂F–OSiH₃", "note": "Associative.", "ωB97M-V": 66.1, "PBE0-D3(BJ)": 67.7, "r²SCAN-D4": 61.8, "LC-ωPBE-D3(BJ)": 68.6, "CCSD(T)": 72.6, "ωB97M-V in C-PCM": 63.5}, {"member": "SiF₃–OSiH₃", "note": "Associative. Its record lists a doubt.", "ωB97M-V": 61.5, "PBE0-D3(BJ)": 59.7, "r²SCAN-D4": 47.0, "LC-ωPBE-D3(BJ)": 56.7, "CCSD(T)": 74.0, "ωB97M-V in C-PCM": 66.9}], "agreement": {"margin": 4.0, "all methods": {"on_each_member's_sign": {"agree": 3, "disagree": 0}, "on_each_pair's_order": {"agree": 0, "disagree": 1, "too_close_to_tell": 2}}, "PBE0-D3(BJ) against ωB97M-V": {"on_each_member's_sign": {"agree": 3, "disagree": 0}, "on_each_pair's_order": {"agree": 2, "disagree": 0, "too_close_to_tell": 1}, "mean_difference": 1.07, "mean_absolute_difference_as_percent_of_the_mean_size": 3.5, "mean_absolute_difference_in_changes_between_members_as_percent_of_their_mean_size": null}, "r²SCAN-D4 against ωB97M-V": {"on_each_member's_sign": {"agree": 3, "disagree": 0}, "on_each_pair's_order": {"agree": 2, "disagree": 0, "too_close_to_tell": 1}, "mean_difference": -6.97, "mean_absolute_difference_as_percent_of_the_mean_size": 10.8, "mean_absolute_difference_in_changes_between_members_as_percent_of_their_mean_size": null}, "LC-ωPBE-D3(BJ) against ωB97M-V": {"on_each_member's_sign": {"agree": 3, "disagree": 0}, "on_each_pair's_order": {"agree": 2, "disagree": 0, "too_close_to_tell": 1}, "mean_difference": 1.1, "mean_absolute_difference_as_percent_of_the_mean_size": 6.7, "mean_absolute_difference_in_changes_between_members_as_percent_of_their_mean_size": null}, "CCSD(T) against ωB97M-V": {"on_each_member's_sign": {"agree": 3, "disagree": 0}, "on_each_pair's_order": {"agree": 0, "disagree": 1, "too_close_to_tell": 2}, "mean_difference": 7.03, "mean_absolute_difference_as_percent_of_the_mean_size": 10.9, "mean_absolute_difference_in_changes_between_members_as_percent_of_their_mean_size": null}, "ωB97M-V in C-PCM against ωB97M-V": {"on_each_member's_sign": {"agree": 3, "disagree": 0}, "on_each_pair's_order": {"agree": 0, "disagree": 1, "too_close_to_tell": 2}, "mean_difference": -1.07, "mean_absolute_difference_as_percent_of_the_mean_size": 7.2, "mean_absolute_difference_in_changes_between_members_as_percent_of_their_mean_size": null}}}, {"quantity": "the path's highest free energy above the separate reactants at 25 °C, in kJ/mol", "methods_and_checks": ["Each cluster is a free molecule, whose name gives the bond that breaks after a dash, or as atoms 1 and 2 of its SMILES, and one step's rate isn't a film's etch rate. The functionals' values are def2-TZVPD single points by PySCF 2.15.1, in SMD water unless another continuum is named, on B3LYP-D4's structures, which a learned potential proposed, and with B3LYP-D4's vibrations. Any CCSD(T) is Psi4 1.11's DLPNO, with MP2's correction to the basis limit and ωB97M-V's solvation. The separate reactants are the cluster alone, and the etchant with its waters, each at 1 mol/L but for water, which is pure. Every method's barrier is along the path whose top is the lowest found by ωB97M-V, though it may start from a minimum beside that path, and every method's highest free energy is on that same path, which needn't be the lowest by the other methods. These calculations missed their check against measurements. ωB97M-V's barriers are 13 kJ/mol (17%) off on average for molecules in water, and order 49 of 53 clearly different pairs rightly, but its differences are about as far off as the measured ones are large. Against films' etch rates it's 27 kJ/mol (30%) off for Si, Ge and their compounds, and 44 (54%) too low for metals' oxides. It orders only 24 of 35 clear pairs of films rightly, and wrongly makes nitride faster than silica in dilute HF, and Ge slower than Si in H₂O₂."], "members": [{"member": "Si(OH)₃–OSiH₃", "ωB97M-V": 61.2, "PBE0-D3(BJ)": 59.5, "r²SCAN-D4": 52.2, "LC-ωPBE-D3(BJ)": 69.0, "CCSD(T)": 66.0, "ωB97M-V in C-PCM": 50.6}, {"member": "Si(OH)₂F–OSiH₃", "ωB97M-V": 52.5, "PBE0-D3(BJ)": 49.8, "r²SCAN-D4": 41.8, "LC-ωPBE-D3(BJ)": 57.9, "CCSD(T)": 61.0, "ωB97M-V in C-PCM": 42.2}, {"member": "SiF₃–OSiH₃", "ωB97M-V": 29.8, "PBE0-D3(BJ)": 34.1, "r²SCAN-D4": 27.0, "LC-ωPBE-D3(BJ)": 34.1, "CCSD(T)": 33.1, "ωB97M-V in C-PCM": 33.8}], "agreement": {"margin": 4.0, "all methods": {"on_each_member's_sign": {"agree": 3, "disagree": 0}, "on_each_pair's_order": {"agree": 3, "disagree": 0}}, "PBE0-D3(BJ) against ωB97M-V": {"on_each_member's_sign": {"agree": 3, "disagree": 0}, "on_each_pair's_order": {"agree": 3, "disagree": 0}, "mean_difference": -0.0333, "mean_absolute_difference_as_percent_of_the_mean_size": 6.1, "mean_absolute_difference_in_changes_between_members_as_percent_of_their_mean_size": 22.3}, "r²SCAN-D4 against ωB97M-V": {"on_each_member's_sign": {"agree": 3, "disagree": 0}, "on_each_pair's_order": {"agree": 3, "disagree": 0}, "mean_difference": -7.5, "mean_absolute_difference_as_percent_of_the_mean_size": 15.7, "mean_absolute_difference_in_changes_between_members_as_percent_of_their_mean_size": 25.2}, "LC-ωPBE-D3(BJ) against ωB97M-V": {"on_each_member's_sign": {"agree": 3, "disagree": 0}, "on_each_pair's_order": {"agree": 3, "disagree": 0}, "mean_difference": 5.83, "mean_absolute_difference_as_percent_of_the_mean_size": 12.2, "mean_absolute_difference_in_changes_between_members_as_percent_of_their_mean_size": 11.1}, "CCSD(T) against ωB97M-V": {"on_each_member's_sign": {"agree": 3, "disagree": 0}, "on_each_pair's_order": {"agree": 3, "disagree": 0}, "mean_difference": 5.53, "mean_absolute_difference_as_percent_of_the_mean_size": 11.6, "mean_absolute_difference_in_changes_between_members_as_percent_of_their_mean_size": 16.6}, "ωB97M-V in C-PCM against ωB97M-V": {"on_each_member's_sign": {"agree": 3, "disagree": 0}, "on_each_pair's_order": {"agree": 3, "disagree": 0}, "mean_difference": -5.63, "mean_absolute_difference_as_percent_of_the_mean_size": 17.4, "mean_absolute_difference_in_changes_between_members_as_percent_of_their_mean_size": 46.5}}}]}